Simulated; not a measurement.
{"material": "P6₃/mmc Tc(10-11) on Pbcn Rh₂O₃(100)", "family": "metals on semiconductors and insulators", "design": {"substrate": "Rh2O3", "film": "Tc", "fit": 1}, "method": "One abrupt interface between two stoichiometric slabs in vacuum, at 0 K, with the film strained to the substrate. Indices are on the axes of each space group's standard setting. Each crystal was relaxed beforehand in r²SCAN+rVV10 in VASP. The learned potential PET-MAD ranked its faces and endings, and with D3 chose the arrangement, and but for magnetic metals and some other magnets set the film's thinning and inner displacements and each slab's far face, which DFT holds as they are. r²SCAN+rVV10 in our DFT code (PAW, 480 eV, dipole correction) relaxed up to 6 Å on each side of the interface, and the same atoms of each slab alone, for up to three pairs of endings. The values are those of the pair with the highest work of separation less the cost of its two cuts, which is the potential's less what the bare slabs gain in DFT. Band edges are those of the unstrained bulk crystals in HSE06, plus any spin–orbit shift from r²SCAN in VASP, lined up by the atoms' potentials in each slab's middle, and followed to the interface along any field there.", "check_against_measurements": {"summary": "The barriers were compared with published measurements on 249 pairs, whatever face was measured and with a pair's two barriers related by its measured gap, and were 0.45 eV off for electrons and 0.53 for holes (root mean square), with the largest misses on wide gaps. Their differences between two substrates under one metal beat predicting none, though for electrons only narrowly without the gaps of over 5 eV, but those between two metals on one substrate didn't: they were 0.44 eV off against 0.38, though 70% of those measured at 0.2 eV or more had the right sign. The works were compared with those of 62 pairs, mostly from liquid drops on ceramics or glass and then raised by 28% (the median by which the solid metals' calculated surface energies exceed their liquids' measured surface tensions), and were 0.76 J/m² too high on average, most of all on nitrides, SiC and diamond, and their differences were worse than predicting none (1.04 against 0.54 J/m²). The dipole is unchecked. Where two metals' barriers were calculated to differ by 0.65 eV or more, the measured difference was typically a third of that, so a ranking of metals is the calculation's, and may not hold in real contacts. The 25 electron barriers that were calculated at 0.6 eV or less, with 1.5 eV or more for holes, were 0.5 eV too low on average. About a fifth of the library was added after this comparison: most of its magnets, ordered alloys and semimetals, every crystal of over 24 atoms, and those with Pr, Nd or a noble gas. Eleven electron barriers with those metals, seven of them Cr's, were then 0.77 eV off, or 0.43 without Cr on BN, which was 2.2 eV too low. Three more were stopped unfinished.", "properties": {"electron barrier": {"bar": "missed, with an error in a change of substrate of 0.63 eV, against a bar of 0.40 and 1.31 for predicting no change", "least_change_taken_as_resolved": "0.65 eV"}, "hole barrier": {"bar": "missed, with an error in a change of substrate of 0.80 eV, against a bar of 0.40 and 1.71 for predicting no change", "least_change_taken_as_resolved": "0.8 eV"}}, "failed": {"a barrier's change between two metals on one substrate": "an error of 0.44 eV, against a bar of 0.40 and 0.38 for predicting no change", "work of separation": "an error in a change of 1.04 J/m², against a bar of 0.45 and 0.54 for predicting no change"}}, "known_limit": "Against measurements of liquid metals on crystals with a gap, this method's works of separation did worse than predicting no change. They are those of ideal, clean faces, and can be many times the measured ones, above all on diamond, SiC and nitrides.", "warnings": ["Nothing tests how far the two crystals would react in time, or whether this interface could be grown. Other faces, endings or oxygen contents can give very different values."], "substrate": {"formula": "Rh2O3", "space_group": "Pbcn", "lattice_lengths_A": [7.244, 5.177, 5.38], "face": "(100)", "cells_in_the_ending": 1, "outer_planes_before_relaxing": "O₂, Rh₂ at 0.3 Å, O₂ at 1.1 Å, Rh₂ at 1.9 Å", "on_the_relaxed_bare_face": "each element's outermost atom lies at a depth of 0.0 Å for O and 0.3 Å for Rh", "hse06_gap_eV": 2.56, "r2scan_rvv10_gap_without_spin_orbit_coupling_eV": 0.99, "spin_orbit_coupling_included": true, "bare_ionisation_energy_eV": 6.06, "bare_electron_affinity_eV": 3.5}, "film": {"formula": "Tc", "space_group": "P6_3/mmc", "lattice_lengths_A": [2.733, 2.733, 4.377], "face": "(10-11)", "cells_in_the_ending": 1, "outer_planes_before_relaxing": "Tc, Tc at 0.3 Å, Tc at 2.1 Å, Tc at 2.4 Å", "note": "The lattice lengths are the unstrained crystal's, and the bare levels the strained film's.", "bare_work_function_eV": 4.86}, "fit": "4 cells of Tc(10-11) on 2 of Rh₂O₃(100), with [1-210] along [001], in 55.7 Å² and 188 atoms; the film is strained by +4.0% and −1.6% in the plane and −0.8% along its normal", "values": {"electron_barrier_eV": 0.88, "hole_barrier_eV": 1.68, "work_of_separation_J_per_m2": 3.88, "shortest_distance_across_A": 2.04, "interface_dipole_eV": 0.48}, "standard_errors": {}, "definitions": {"electron_barrier_eV": "The substrate's conduction edge less the Fermi level.", "hole_barrier_eV": "The Fermi level less the substrate's valence edge.", "work_of_separation_J_per_m2": "The energy to part the interface into two relaxed slabs, with the film still strained.", "shortest_distance_across_A": "The shortest distance between an atom of the substrate and one of the film.", "interface_dipole_eV": "How far joining raises the film's levels against the substrate's, from where a common vacuum level puts them."}, "search": ["the learned potential PET-MAD, with D3's dispersion, relaxed 32 placings, and has a work of separation of 3.95 J/m² for this one", "Rh₂O₃ ends, before relaxing and in one cell of its face, in O₂, Rh₂ at 0.3 Å, O₂ at 1.1 Å, Rh₂ at 1.9 Å", "Tc ends, before relaxing and in one cell of its face, in Tc, Tc at 0.3 Å, Tc at 2.1 Å, Tc at 2.4 Å"], "other_endings": [], "bonding": "shortest distance across 2.04 Å (Tc–O, the film's atom first); contacts within 1.17 times their covalent radii and 0.7 Å of both atoms' shortest: Tc–O 9.0 per nm² at 2.04–2.31 Å, Tc–Rh 16.2 per nm² at 2.53–2.94 Å", "structure": {"cell_A": [[0.0, 5.38, 0.0], [-10.354, 0.0, 0.0], [0.0, 0.0, 50.4]], "symbols": "O O Rh Rh O O Rh Rh O O O O Rh Rh O O Rh Rh O O O O Rh Rh O O Rh Rh O O O O Rh Rh O O Rh Rh O O O O Rh Rh O O Rh Rh O O O O Rh Rh O O Rh Rh O O O O Rh Rh O O Rh Rh O O O O Rh Rh O O Rh Rh O O O O Rh Rh O O Rh Rh O O O O Rh Rh O O Rh Rh O O O O Rh Rh O O Rh Rh O O O O Rh Rh O O Rh Rh O O O O Rh Rh O O Rh Rh O O O O Rh Rh O O Rh Rh O O Tc Tc Tc Tc Tc Tc Tc Tc Tc Tc Tc Tc Tc Tc Tc Tc Tc Tc Tc Tc Tc Tc Tc Tc Tc Tc Tc Tc Tc Tc Tc Tc Tc Tc Tc Tc Tc Tc Tc Tc Tc Tc Tc Tc Tc Tc Tc Tc", "substrate_atoms": 140, "positions_from_the_learned_potential_A": [[-4.64, 2.04, 7.08], [-0.54, 4.73, 7.08], [-3.96, 0.2, 7.41], [-1.22, 2.89, 7.41], [-2.86, 4.04, 8.08], [-2.32, 1.35, 8.08], [-1.31, 5.21, 8.9], [-3.87, 2.52, 8.9], [-0.56, 3.27, 9.26], [-4.63, 0.58, 9.26], [-2.05, 0.61, 10.68], [-3.13, 3.3, 10.68], [-1.3, 2.52, 11.01], [-3.87, 5.21, 11.01], [-4.92, 1.34, 11.78], [-0.26, 4.03, 11.78], [-3.88, 2.85, 12.55], [-1.3, 0.16, 12.55], [-3.14, 4.77, 12.88], [-2.04, 2.08, 12.88], [-4.63, 2.08, 14.31], [-0.55, 4.77, 14.31], [-3.88, 0.16, 14.63], [-1.29, 2.85, 14.63], [-2.85, 4.04, 15.4], [-2.33, 1.34, 15.4], [-1.29, 5.22, 16.18], [-3.88, 2.53, 16.18], [-0.55, 3.3, 16.5], [-4.63, 0.61, 16.5], [-2.04, 0.61, 17.93], [-3.14, 3.3, 17.93], [-1.3, 2.53, 18.25], [-3.88, 5.22, 18.25], [-4.92, 1.34, 19.02], [-0.26, 4.04, 19.02], [-3.88, 2.85, 19.8], [-1.3, 0.16, 19.8], [-3.14, 4.77, 20.12], [-2.04, 2.08, 20.12], [-4.63, 2.08, 21.55], [-0.55, 4.77, 21.55], [-3.88, 0.16, 21.87], [-1.29, 2.85, 21.87], [-2.85, 4.04, 22.65], [-2.33, 1.34, 22.65], [-1.29, 5.22, 23.42], [-3.88, 2.53, 23.42], [-0.55, 3.3, 23.74], [-4.63, 0.61, 23.74], [-2.04, 0.61, 25.17], [-3.14, 3.3, 25.17], [-1.3, 2.53, 25.5], [-3.88, 5.22, 25.5], [-4.92, 1.34, 26.26], [-0.26, 4.04, 26.26], [-3.88, 2.85, 27.04], [-1.29, 0.16, 27.04], [-3.14, 4.77, 27.38], [-2.03, 2.08, 27.4], [-4.64, 2.08, 28.76], [-0.54, 4.79, 28.75], [-3.91, 0.16, 29.14], [-1.28, 2.9, 29.13], [-2.85, 4.02, 29.96], [-2.34, 1.37, 29.94], [-1.37, 5.22, 30.77], [-3.85, 2.45, 30.79], [-0.5, 3.5, 31.4], [-4.64, 0.59, 31.05], [-9.81, 2.04, 7.08], [-5.72, 4.73, 7.08], [-9.14, 0.2, 7.41], [-6.4, 2.89, 7.41], [-8.04, 4.04, 8.08], [-7.5, 1.35, 8.08], [-6.49, 5.21, 8.9], [-9.04, 2.52, 8.9], [-5.74, 3.27, 9.26], [-9.8, 0.58, 9.26], [-7.22, 0.61, 10.68], [-8.31, 3.3, 10.68], [-6.48, 2.52, 11.01], [-9.05, 5.21, 11.01], [-10.09, 1.34, 11.78], [-5.44, 4.03, 11.78], [-9.06, 2.85, 12.55], [-6.47, 0.16, 12.55], [-8.31, 4.77, 12.88], [-7.22, 2.08, 12.88], [-9.8, 2.08, 14.31], [-5.73, 4.77, 14.31], [-9.06, 0.16, 14.63], [-6.47, 2.85, 14.63], [-8.03, 4.04, 15.4], [-7.5, 1.34, 15.4], [-6.47, 5.22, 16.18], [-9.06, 2.53, 16.18], [-5.73, 3.3, 16.5], [-9.8, 0.61, 16.5], [-7.22, 0.61, 17.93], [-8.31, 3.3, 17.93], [-6.47, 2.53, 18.25], [-9.06, 5.22, 18.25], [-10.09, 1.34, 19.02], [-5.44, 4.04, 19.02], [-9.06, 2.85, 19.8], [-6.47, 0.16, 19.8], [-8.31, 4.77, 20.12], [-7.22, 2.08, 20.12], [-9.8, 2.08, 21.55], [-5.73, 4.77, 21.55], [-9.06, 0.16, 21.87], [-6.47, 2.85, 21.87], [-8.03, 4.04, 22.65], [-7.5, 1.34, 22.65], [-6.47, 5.22, 23.42], [-9.06, 2.53, 23.42], [-5.73, 3.3, 23.74], [-9.8, 0.61, 23.74], [-7.22, 0.61, 25.17], [-8.31, 3.3, 25.17], [-6.47, 2.53, 25.5], [-9.06, 5.22, 25.5], [-10.09, 1.35, 26.26], [-5.43, 4.03, 26.25], [-9.06, 2.86, 27.04], [-6.47, 0.16, 27.04], [-8.32, 4.78, 27.41], [-7.21, 2.08, 27.39], [-9.81, 2.12, 28.76], [-5.72, 4.76, 28.74], [-9.08, 0.19, 29.17], [-6.46, 2.86, 29.16], [-8.03, 4.05, 30.0], [-7.52, 1.35, 30.0], [-6.49, 5.16, 30.79], [-9.06, 2.53, 30.79], [-5.78, 3.24, 31.13], [-9.91, 0.72, 31.06], [-3.67, 5.12, 43.32], [-1.38, 3.79, 43.07], [-10.12, 5.14, 41.37], [-2.54, 5.13, 41.07], [-0.96, 3.79, 39.29], [-3.74, 3.79, 38.94], [-2.13, 5.14, 37.23], [-10.15, 3.77, 36.91], [-3.3, 3.82, 35.14], [-0.97, 5.15, 34.78], [-9.61, 3.73, 33.1], [-2.2, 3.74, 32.76], [-8.84, 1.08, 43.32], [-6.55, 5.14, 43.07], [-4.95, 1.1, 41.37], [-7.71, 1.1, 41.07], [-6.14, 5.13, 39.29], [-8.91, 5.13, 38.94], [-7.31, 1.1, 37.22], [-4.95, 5.13, 36.92], [-8.7, 5.14, 35.26], [-6.15, 1.11, 34.8], [-4.51, 5.24, 32.95], [-7.42, 5.12, 33.03], [-3.67, 2.43, 43.32], [-1.38, 1.1, 43.07], [-10.12, 2.45, 41.37], [-2.54, 2.44, 41.07], [-0.96, 1.1, 39.29], [-3.74, 1.1, 38.94], [-2.17, 2.45, 37.21], [-10.15, 1.13, 36.91], [-3.4, 1.07, 35.12], [-0.95, 2.44, 34.76], [-9.68, 1.03, 33.06], [-2.21, 1.2, 32.84], [-8.84, 3.77, 43.32], [-6.55, 2.45, 43.07], [-4.95, 3.79, 41.37], [-7.71, 3.79, 41.07], [-6.14, 2.44, 39.29], [-8.91, 2.44, 38.94], [-7.32, 3.78, 37.23], [-4.93, 2.45, 36.89], [-8.49, 2.44, 35.07], [-6.18, 3.83, 34.82], [-4.5, 2.54, 33.29], [-7.16, 2.46, 32.72]], "relaxed_positions_A": [[-4.64, 2.04, 7.08], [-0.54, 4.73, 7.08], [-3.96, 0.2, 7.41], [-1.22, 2.89, 7.41], [-2.86, 4.04, 8.08], [-2.32, 1.35, 8.08], [-1.31, 5.21, 8.9], [-3.87, 2.52, 8.9], [-0.56, 3.27, 9.26], [-4.63, 0.58, 9.26], [-2.05, 0.61, 10.68], [-3.13, 3.3, 10.68], [-1.3, 2.52, 11.01], [-3.87, 5.21, 11.01], [-4.92, 1.34, 11.78], [-0.26, 4.03, 11.78], [-3.88, 2.85, 12.55], [-1.3, 0.16, 12.55], [-3.14, 4.77, 12.88], [-2.04, 2.08, 12.88], [-4.63, 2.08, 14.31], [-0.55, 4.77, 14.31], [-3.88, 0.16, 14.63], [-1.29, 2.85, 14.63], [-2.85, 4.04, 15.4], [-2.33, 1.34, 15.4], [-1.29, 5.22, 16.18], [-3.88, 2.53, 16.18], [-0.55, 3.3, 16.5], [-4.63, 0.61, 16.5], [-2.04, 0.61, 17.93], [-3.14, 3.3, 17.93], [-1.3, 2.53, 18.25], [-3.88, 5.22, 18.25], [-4.92, 1.34, 19.02], [-0.26, 4.04, 19.02], [-3.88, 2.85, 19.8], [-1.3, 0.16, 19.8], [-3.14, 4.77, 20.12], [-2.04, 2.08, 20.12], [-4.63, 2.08, 21.55], [-0.55, 4.77, 21.55], [-3.88, 0.16, 21.87], [-1.29, 2.85, 21.87], [-2.85, 4.04, 22.65], [-2.33, 1.34, 22.65], [-1.29, 5.22, 23.42], [-3.88, 2.53, 23.42], [-0.55, 3.3, 23.74], [-4.63, 0.61, 23.74], [-2.04, 0.61, 25.17], [-3.14, 3.3, 25.17], [-1.3, 2.53, 25.5], [-3.88, 5.22, 25.5], [-4.92, 1.34, 26.25], [-0.26, 4.04, 26.25], [-3.89, 2.85, 27.04], [-1.28, 0.16, 27.03], [-3.14, 4.77, 27.37], [-2.03, 2.08, 27.4], [-4.66, 2.08, 28.74], [-0.53, 4.79, 28.74], [-3.92, 0.15, 29.12], [-1.28, 2.88, 29.12], [-2.86, 4.02, 29.96], [-2.35, 1.35, 29.93], [-1.37, 5.21, 30.74], [-3.85, 2.45, 30.75], [-0.56, 3.42, 31.28], [-4.66, 0.58, 31.03], [-9.81, 2.04, 7.08], [-5.72, 4.73, 7.08], [-9.14, 0.2, 7.41], [-6.4, 2.89, 7.41], [-8.04, 4.04, 8.08], [-7.5, 1.35, 8.08], [-6.49, 5.21, 8.9], [-9.04, 2.52, 8.9], [-5.74, 3.27, 9.26], [-9.8, 0.58, 9.26], [-7.22, 0.61, 10.68], [-8.31, 3.3, 10.68], [-6.48, 2.52, 11.01], [-9.05, 5.21, 11.01], [-10.09, 1.34, 11.78], [-5.44, 4.03, 11.78], [-9.06, 2.85, 12.55], [-6.47, 0.16, 12.55], [-8.31, 4.77, 12.88], [-7.22, 2.08, 12.88], [-9.8, 2.08, 14.31], [-5.73, 4.77, 14.31], [-9.06, 0.16, 14.63], [-6.47, 2.85, 14.63], [-8.03, 4.04, 15.4], [-7.5, 1.34, 15.4], [-6.47, 5.22, 16.18], [-9.06, 2.53, 16.18], [-5.73, 3.3, 16.5], [-9.8, 0.61, 16.5], [-7.22, 0.61, 17.93], [-8.31, 3.3, 17.93], [-6.47, 2.53, 18.25], [-9.06, 5.22, 18.25], [-10.09, 1.34, 19.02], [-5.44, 4.04, 19.02], [-9.06, 2.85, 19.8], [-6.47, 0.16, 19.8], [-8.31, 4.77, 20.12], [-7.22, 2.08, 20.12], [-9.8, 2.08, 21.55], [-5.73, 4.77, 21.55], [-9.06, 0.16, 21.87], [-6.47, 2.85, 21.87], [-8.03, 4.04, 22.65], [-7.5, 1.34, 22.65], [-6.47, 5.22, 23.42], [-9.06, 2.53, 23.42], [-5.73, 3.3, 23.74], [-9.8, 0.61, 23.74], [-7.22, 0.61, 25.17], [-8.31, 3.3, 25.17], [-6.47, 2.53, 25.5], [-9.06, 5.22, 25.5], [-10.09, 1.35, 26.26], [-5.44, 4.03, 26.25], [-9.06, 2.85, 27.04], [-6.47, 0.15, 27.04], [-8.32, 4.77, 27.4], [-7.22, 2.08, 27.39], [-9.81, 2.11, 28.75], [-5.73, 4.76, 28.74], [-9.08, 0.18, 29.17], [-6.47, 2.86, 29.15], [-8.04, 4.05, 30.01], [-7.51, 1.35, 30.03], [-6.51, 5.15, 30.81], [-9.07, 2.52, 30.78], [-5.77, 3.23, 31.09], [-9.9, 0.71, 31.05], [-3.71, 5.09, 43.26], [-1.42, 3.76, 43.01], [-10.17, 5.11, 41.31], [-2.58, 5.1, 41.01], [-1.01, 3.76, 39.23], [-3.78, 3.76, 38.88], [-2.15, 5.1, 37.17], [-10.2, 3.74, 36.83], [-3.34, 3.77, 35.13], [-0.99, 5.13, 34.74], [-9.95, 3.74, 33.06], [-2.32, 3.72, 32.74], [-8.89, 1.05, 43.26], [-6.6, 5.1, 43.01], [-4.99, 1.07, 41.31], [-7.76, 1.07, 41.01], [-6.18, 5.1, 39.23], [-8.96, 5.1, 38.88], [-7.37, 1.09, 37.14], [-5.0, 5.08, 36.88], [-8.65, 5.14, 35.26], [-6.2, 0.97, 34.76], [-4.53, 5.14, 32.91], [-7.62, 4.63, 33.03], [-3.71, 2.4, 43.26], [-1.42, 1.07, 43.01], [-10.17, 2.42, 41.31], [-2.58, 2.41, 41.01], [-1.01, 1.07, 39.23], [-3.78, 1.07, 38.88], [-2.26, 2.4, 37.17], [-10.17, 1.12, 36.82], [-3.39, 1.01, 35.08], [-1.01, 2.4, 34.71], [-9.7, 0.95, 33.06], [-2.31, 1.14, 32.81], [-8.89, 3.74, 43.26], [-6.6, 2.41, 43.01], [-4.99, 3.76, 41.31], [-7.76, 3.76, 41.01], [-6.18, 2.41, 39.23], [-8.96, 2.41, 38.88], [-7.38, 3.74, 37.13], [-5.01, 2.36, 36.84], [-8.48, 2.44, 34.83], [-6.1, 3.74, 34.77], [-4.51, 2.44, 33.27], [-7.03, 2.07, 32.58]], "largest_force_eV_per_A": 0.062}, "run_times": ["structure search with the learned potential PET-MAD and D3 (188 atoms): 629 s on 16 vCPUs (AMD EPYC).", "r²SCAN+rVV10 potentials and edges of a bulk crystal in our DFT code (20 atoms): 10 s on 16 vCPUs (AMD EPYC).", "HSE06 band edges of a bulk crystal in our DFT code (20 atoms): 6 s on 60 vCPUs (AMD EPYC).", "r²SCAN+rVV10 relaxation of a slab in our DFT code, 3 runs (48 to 188 atoms): 218 to 3,422 s each on 16 vCPUs (Intel Xeon).", "r²SCAN+rVV10 single point of a slab in our DFT code (188 atoms): 491 s on 60 vCPUs (Intel Xeon).", "r²SCAN+rVV10 single point of a slab in our DFT code, 2 runs (48 to 140 atoms): 73 to 417 s each on 16 vCPUs (Intel Xeon)."]}